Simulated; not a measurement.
{"material": "Pnnm FeSe₂(001) on R-3m Ba₃P₂O₈(0001)", "family": "junctions of semiconductors and insulators", "design": {"substrate": "Ba3P2O8", "film": "FeSe2", "fit": 1}, "method": "One abrupt interface between two stoichiometric slabs in vacuum, at 0 K, with the film strained to the substrate. Indices are on the axes of each space group's standard setting. Each crystal was relaxed beforehand in r²SCAN+rVV10 in VASP. The learned potential PET-MAD ranked its faces and endings, and with D3 chose the arrangement, and but for magnetic metals and some other magnets set the film's thinning and inner displacements and each slab's far face, which DFT holds as they are. r²SCAN+rVV10 in our DFT code (PAW, 480 eV, dipole correction) relaxed up to 6 Å on each side of the interface, and the same atoms of each slab alone, for up to three pairs of endings. The values are those of the pair with the highest work of separation less the cost of its two cuts, which is the potential's less what the bare slabs gain in DFT. Band edges are those of the unstrained bulk crystals in HSE06, plus any spin–orbit shift, lined up by the atoms' potentials in each slab's middle, and followed to the interface along any field there. The spin–orbit shifts of Ba₃P₂O₈ and FeSe₂ are from r²SCAN in VASP.", "check_against_measurements": {"summary": "The valence offsets were compared with published measurements on 103 pairs, whatever face was measured, and the conduction offsets on 40, many of them derived from measured gaps. They were 0.91 and 0.93 eV off (root mean square). Half of the valence offsets were within 0.38 eV, but 19 missed by over 1 eV, and the worst by 3.9 eV. Sorted afterwards, those with a face that is said to be made neutral by a partly filled plane, or with a warning of a field, did no better than predicting no change, and those with a gap of over 6 eV were about 1.2 eV off. The work and the dipole are unchecked. About a fifth of the library was added after this comparison: most of its magnets, ordered alloys and semimetals, every crystal of over 24 atoms, and those with Pr, Nd or a noble gas.", "properties": {"valence offset": {"bar": "missed, with a mean error in a change of 0.92 eV, against a bar of 0.35 and 1.76 for predicting no change", "least_change_taken_as_resolved": "0.95 eV"}, "conduction offset": {"bar": "missed, with a mean error in a change of 0.70 eV, against a bar of 0.35 and 1.42 for predicting no change", "least_change_taken_as_resolved": "0.95 eV"}}}, "known_limit": "Our DFT code often warns that a k-mesh, which is shifted off Γ, lacks the crystal's symmetry. For 107 bulk crystals with that warning, the HSE06 gaps were within 0.1 eV of VASP's. Its effect on the slabs is untested.", "warnings": ["Nothing tests how far the two crystals would react in time, or whether this interface could be grown. Other faces, endings or oxygen contents can give very different values."], "caution": "Some of these results are doubtful; see the notes after them.", "substrate": {"formula": "Ba3P2O8", "space_group": "R-3m", "lattice_lengths_A": [5.575, 5.575, 20.902], "face": "(0001)", "cells_in_the_ending": 1, "outer_planes_before_relaxing": "Ba, O₃ at 0.5 Å, P at 1.1 Å, BaO₂ at 2.6 Å", "on_the_relaxed_bare_face": "each element's outermost atom lies at a depth of 0.0 Å for Ba, 0.4 Å for O and 0.9 Å for P", "hse06_gap_eV": 7.06, "r2scan_rvv10_gap_without_spin_orbit_coupling_eV": 5.98, "spin_orbit_coupling_included": true, "bare_ionisation_energy_eV": 5.32, "bare_electron_affinity_eV": -1.74}, "film": {"formula": "FeSe2", "space_group": "Pnnm", "lattice_lengths_A": [4.77, 5.745, 3.572], "face": "(001)", "cells_in_the_ending": 1, "outer_planes_before_relaxing": "FeSe₂, FeSe₂ at 1.8 Å", "on_the_relaxed_bare_face": "each element's outermost atom lies at a depth of 0.0 Å for Se and 0.3 Å for Fe", "note": "The lattice lengths are the unstrained crystal's, and the bare levels the strained film's.", "hse06_gap_eV": 1.55, "r2scan_rvv10_gap_without_spin_orbit_coupling_eV": 0.79, "spin_orbit_coupling_included": true, "bare_ionisation_energy_eV": 5.6, "bare_electron_affinity_eV": 4.05}, "fit": "2 cells of FeSe₂(001) on 2 of Ba₃P₂O₈(0001), with [010] along [1-210], in 53.8 Å² and 156 atoms; the film is strained by +1.2% and −3.0% in the plane and +0.1% along its normal", "values": {"valence_offset_eV": 0.76, "conduction_offset_eV": -4.74, "work_of_separation_J_per_m2": 0.35, "shortest_distance_across_A": 3.32, "interface_dipole_eV": 1.05, "alignment": "straddling (type I), with the lower conduction edge in FeSe₂ and the higher valence edge in FeSe₂"}, "standard_errors": {}, "definitions": {"valence_offset_eV": "The film's valence edge less the substrate's.", "conduction_offset_eV": "The film's conduction edge less the substrate's.", "work_of_separation_J_per_m2": "The energy to part the interface into two relaxed slabs, with the film still strained.", "shortest_distance_across_A": "The shortest distance between an atom of the substrate and one of the film.", "interface_dipole_eV": "How far joining raises the film's levels against the substrate's, from where a common vacuum level puts them."}, "search": ["the learned potential PET-MAD, with D3's dispersion, relaxed 32 placings, and has a work of separation of 0.49 J/m² for this one", "Ba₃P₂O₈ ends, before relaxing and in one cell of its face, in Ba, O₃ at 0.5 Å, P at 1.1 Å, BaO₂ at 2.6 Å", "FeSe₂ ends, before relaxing and in one cell of its face, in FeSe₂, FeSe₂ at 1.8 Å"], "other_endings": [], "bonding": "shortest distance across 3.32 Å (Se–Ba, the film's atom first); contacts within 1.17 times their covalent radii and 0.7 Å of both atoms' shortest: Se–Ba 7.4 per nm² at 3.32–3.84 Å", "structure": {"cell_A": [[5.575, 0.0, 0.0], [0.0, 9.656, 0.0], [0.0, 0.0, 57.6]], "symbols": "Ba O O O P O Ba O P O O O Ba Ba O O O P O Ba O P O O O Ba Ba O O O P O Ba O P O O O Ba Ba O O O P O Ba O P O O O Ba Ba O O O P O Ba O P O O O Ba Ba O O O P O Ba O P O O O Ba Fe Se Se Fe Se Se Fe Se Se Fe Se Se Fe Se Se Fe Se Se Fe Se Se Fe Se Se Fe Se Se Fe Se Se Fe Se Se Fe Se Se Fe Se Se Fe Se Se Fe Se Se Fe Se Se Fe Se Se Fe Se Se Fe Se Se Fe Se Se Fe Se Se Fe Se Se Fe Se Se Fe Se Se Fe Se Se Fe Se Se", "substrate_atoms": 78, "positions_from_the_learned_potential_A": [[2.79, 4.83, 7.19], [4.04, 2.33, 7.62], [1.53, 2.34, 7.62], [2.78, 0.16, 7.62], [2.79, 1.61, 8.16], [2.78, 1.6, 9.7], [0.0, 3.22, 9.66], [2.79, 4.83, 9.71], [2.79, 4.83, 11.25], [1.53, 4.1, 11.78], [4.05, 4.1, 11.78], [0.0, 1.45, 11.78], [2.79, 1.61, 12.32], [5.58, 3.22, 14.04], [1.26, 0.73, 14.58], [4.32, 0.73, 14.58], [2.79, 3.37, 14.58], [2.79, 4.83, 15.11], [0.0, 0.0, 16.65], [2.79, 1.61, 16.66], [5.58, 3.22, 16.68], [-0.0, 3.22, 18.21], [4.32, 2.49, 18.74], [1.26, 2.49, 18.74], [0.0, 4.67, 18.74], [0.0, 0.0, 19.28], [2.79, 1.61, 21.01], [1.24, 3.95, 21.53], [4.28, 3.95, 21.51], [5.54, 1.76, 21.5], [5.54, 3.22, 22.04], [5.51, 3.2, 23.57], [0.07, 0.01, 23.66], [2.57, 1.54, 23.62], [2.74, 1.61, 25.16], [1.54, 0.89, 25.84], [4.04, 0.91, 25.58], [2.76, 3.08, 25.63], [5.5, 3.19, 26.12], [0.0, 9.65, 7.19], [1.26, 7.16, 7.62], [4.32, 7.17, 7.62], [5.57, 4.99, 7.62], [5.57, 6.44, 8.16], [5.57, 6.43, 9.7], [2.79, 8.05, 9.66], [0.0, 9.65, 9.71], [0.0, 0.0, 11.25], [4.32, 8.93, 11.78], [1.26, 8.93, 11.78], [2.79, 6.28, 11.78], [0.0, 6.44, 12.32], [2.79, 8.05, 14.04], [4.05, 5.56, 14.58], [1.53, 5.56, 14.58], [5.58, 8.2, 14.58], [-0.0, 9.66, 15.11], [2.79, 4.83, 16.65], [5.58, 6.44, 16.66], [2.79, 8.05, 16.68], [2.79, 8.05, 18.21], [1.53, 7.32, 18.74], [4.05, 7.32, 18.74], [2.79, 9.5, 18.74], [2.79, 4.83, 19.28], [5.58, 6.44, 21.01], [4.08, 8.78, 21.52], [1.55, 8.78, 21.52], [2.81, 6.59, 21.5], [2.82, 8.05, 22.04], [2.84, 8.03, 23.57], [2.73, 4.87, 23.67], [0.19, 6.39, 23.64], [0.05, 6.44, 25.18], [4.33, 5.73, 25.61], [1.26, 5.72, 25.83], [0.03, 7.9, 25.66], [2.86, 8.09, 26.13], [1.52, 0.83, 50.1], [5.08, 4.67, 50.41], [3.53, 1.81, 50.4], [4.31, 3.24, 48.61], [0.77, 2.23, 48.54], [2.27, 4.25, 48.54], [1.52, 0.83, 46.8], [5.02, 4.62, 46.81], [3.59, 1.87, 46.81], [4.31, 3.25, 45.02], [0.8, 2.21, 45.02], [2.24, 4.28, 45.02], [1.52, 0.83, 43.23], [5.02, 4.63, 43.23], [3.59, 1.86, 43.23], [4.31, 3.25, 41.44], [0.8, 2.21, 41.44], [2.24, 4.28, 41.44], [1.52, 0.83, 39.66], [5.02, 4.63, 39.65], [3.59, 1.86, 39.65], [4.31, 3.25, 37.87], [0.8, 2.21, 37.86], [2.24, 4.28, 37.87], [1.52, 0.83, 36.08], [5.02, 4.63, 36.08], [3.59, 1.86, 36.08], [4.31, 3.25, 34.29], [0.8, 2.21, 34.29], [2.24, 4.28, 34.29], [1.52, 0.83, 32.5], [5.02, 4.62, 32.5], [3.59, 1.86, 32.5], [4.3, 3.23, 30.71], [0.78, 2.2, 30.73], [2.25, 4.25, 30.76], [1.52, 0.83, 29.11], [5.05, 4.69, 28.99], [3.56, 1.82, 28.9], [1.52, 5.66, 50.1], [5.08, 9.5, 50.41], [3.53, 6.64, 50.4], [4.31, 8.07, 48.61], [0.77, 7.06, 48.54], [2.27, 9.08, 48.54], [1.52, 5.66, 46.8], [5.02, 9.45, 46.81], [3.59, 6.69, 46.81], [4.31, 8.07, 45.02], [0.8, 7.04, 45.02], [2.24, 9.11, 45.02], [1.52, 5.66, 43.23], [5.02, 9.45, 43.23], [3.59, 6.69, 43.23], [4.31, 8.07, 41.44], [0.8, 7.04, 41.44], [2.24, 9.11, 41.44], [1.52, 5.66, 39.66], [5.02, 9.45, 39.65], [3.59, 6.69, 39.65], [4.31, 8.07, 37.87], [0.8, 7.04, 37.86], [2.24, 9.11, 37.87], [1.52, 5.66, 36.08], [5.02, 9.45, 36.08], [3.59, 6.69, 36.08], [4.31, 8.07, 34.29], [0.8, 7.04, 34.29], [2.24, 9.11, 34.29], [1.52, 5.66, 32.51], [5.02, 9.45, 32.5], [3.59, 6.7, 32.5], [4.31, 8.08, 30.7], [0.79, 7.06, 30.75], [2.26, 9.11, 30.73], [1.52, 5.65, 29.17], [5.05, 9.5, 28.87], [3.55, 6.62, 28.99]], "relaxed_positions_A": [[2.79, 4.83, 7.19], [4.04, 2.33, 7.62], [1.53, 2.34, 7.62], [2.78, 0.16, 7.62], [2.79, 1.61, 8.16], [2.78, 1.6, 9.7], [0.0, 3.22, 9.66], [2.79, 4.83, 9.71], [2.79, 4.83, 11.25], [1.53, 4.1, 11.78], [4.05, 4.1, 11.78], [0.0, 1.45, 11.78], [2.79, 1.61, 12.32], [5.58, 3.22, 14.04], [1.26, 0.73, 14.58], [4.32, 0.73, 14.58], [2.79, 3.37, 14.58], [2.79, 4.83, 15.11], [0.0, 0.0, 16.65], [2.79, 1.61, 16.66], [5.58, 3.22, 16.68], [0.0, 3.22, 18.21], [4.32, 2.49, 18.74], [1.26, 2.49, 18.74], [0.0, 4.67, 18.74], [0.0, 0.0, 19.28], [2.79, 1.61, 21.01], [1.24, 3.95, 21.55], [4.29, 3.95, 21.53], [5.55, 1.76, 21.52], [5.55, 3.22, 22.05], [5.51, 3.2, 23.59], [0.06, 0.01, 23.66], [2.59, 1.54, 23.66], [2.74, 1.61, 25.19], [1.54, 0.89, 25.88], [4.04, 0.91, 25.64], [2.76, 3.08, 25.67], [5.52, 3.2, 26.1], [0.0, 9.65, 7.19], [1.26, 7.16, 7.62], [4.32, 7.17, 7.62], [5.57, 4.99, 7.62], [5.57, 6.44, 8.16], [5.57, 6.43, 9.7], [2.79, 8.05, 9.66], [0.0, 9.65, 9.71], [0.0, 0.0, 11.25], [4.32, 8.93, 11.78], [1.26, 8.93, 11.78], [2.79, 6.28, 11.78], [0.0, 6.44, 12.32], [2.79, 8.05, 14.04], [4.05, 5.56, 14.58], [1.53, 5.56, 14.58], [5.58, 8.2, 14.58], [0.0, 9.66, 15.11], [2.79, 4.83, 16.65], [5.58, 6.44, 16.66], [2.79, 8.05, 16.68], [2.79, 8.05, 18.21], [1.53, 7.32, 18.74], [4.05, 7.32, 18.74], [2.79, 9.5, 18.74], [2.79, 4.83, 19.28], [5.58, 6.44, 21.01], [4.08, 8.78, 21.54], [1.55, 8.77, 21.54], [2.81, 6.59, 21.52], [2.82, 8.04, 22.05], [2.83, 8.02, 23.59], [2.74, 4.87, 23.67], [0.16, 6.39, 23.66], [0.05, 6.44, 25.2], [4.33, 5.73, 25.66], [1.27, 5.72, 25.85], [0.03, 7.9, 25.69], [2.85, 8.08, 26.1], [1.52, 0.83, 50.2], [5.07, 4.68, 50.5], [3.53, 1.81, 50.49], [4.3, 3.25, 48.7], [0.77, 2.24, 48.64], [2.26, 4.26, 48.63], [1.52, 0.83, 46.89], [5.02, 4.63, 46.9], [3.58, 1.87, 46.9], [4.3, 3.25, 45.11], [0.8, 2.22, 45.11], [2.24, 4.28, 45.11], [1.51, 0.84, 43.32], [5.02, 4.63, 43.32], [3.59, 1.87, 43.32], [4.3, 3.25, 41.54], [0.8, 2.22, 41.53], [2.24, 4.28, 41.54], [1.51, 0.84, 39.75], [5.02, 4.63, 39.75], [3.59, 1.87, 39.75], [4.3, 3.25, 37.96], [0.8, 2.22, 37.96], [2.24, 4.28, 37.96], [1.51, 0.84, 36.17], [5.02, 4.63, 36.17], [3.59, 1.87, 36.17], [4.3, 3.25, 34.38], [0.8, 2.22, 34.38], [2.24, 4.28, 34.38], [1.52, 0.84, 32.61], [5.02, 4.62, 32.59], [3.58, 1.87, 32.59], [4.3, 3.24, 30.79], [0.77, 2.2, 30.84], [2.25, 4.28, 30.86], [1.52, 0.84, 29.22], [5.04, 4.68, 29.03], [3.57, 1.84, 28.95], [1.52, 5.66, 50.2], [5.07, 9.51, 50.5], [3.53, 6.64, 50.49], [4.3, 8.08, 48.7], [0.77, 7.06, 48.64], [2.26, 9.09, 48.63], [1.52, 5.66, 46.89], [5.02, 9.45, 46.9], [3.58, 6.7, 46.9], [4.3, 8.08, 45.11], [0.8, 7.04, 45.11], [2.24, 9.11, 45.11], [1.51, 5.66, 43.32], [5.02, 9.46, 43.32], [3.59, 6.69, 43.32], [4.3, 8.08, 41.54], [0.8, 7.04, 41.53], [2.24, 9.11, 41.54], [1.51, 5.66, 39.75], [5.02, 9.46, 39.75], [3.59, 6.69, 39.75], [4.3, 8.08, 37.96], [0.8, 7.04, 37.96], [2.24, 9.11, 37.96], [1.51, 5.66, 36.17], [5.02, 9.46, 36.17], [3.59, 6.69, 36.17], [4.3, 8.08, 34.38], [0.8, 7.04, 34.38], [2.24, 9.11, 34.38], [1.52, 5.66, 32.62], [5.02, 9.45, 32.58], [3.58, 6.71, 32.59], [4.31, 8.08, 30.79], [0.78, 7.05, 30.85], [2.26, 9.12, 30.83], [1.51, 5.66, 29.26], [5.04, 9.49, 28.93], [3.57, 6.64, 29.02]], "largest_force_eV_per_A": 0.035}, "notes_on_the_results": {"warnings": ["Alone, the slab of FeSe₂ has states deep in its gap, as a face that isn't fully reconstructed does. Its bare levels, the dipole and the work may therefore be far from a real surface's, and so may the line-up where the crystals hardly bond.", "The joined cell has next to no gap in r²SCAN, so the offsets depend on how the states there are filled.", "The comparison with measurements had no search of the whole zone, and took every spin–orbit shift from r²SCAN, so it doesn't test how the edges of FeSe₂ are found here."]}, "run_times": ["structure search with the learned potential PET-MAD and D3 (156 atoms): 486 s on 16 vCPUs (AMD EPYC).", "r²SCAN+rVV10 potentials and edges of a bulk crystal in our DFT code, 2 runs (6 to 13 atoms): 5 to 6 s each on 16 vCPUs (AMD EPYC).", "HSE06 band edges of a bulk crystal in our DFT code, 2 runs (6 to 13 atoms): 12 to 21 s each on 16 vCPUs (AMD EPYC, Intel Xeon).", "r²SCAN+rVV10 relaxation of a slab in our DFT code, 3 runs (78 to 156 atoms): 41 to 1,290 s each on 16 vCPUs (AMD EPYC, Intel Xeon).", "r²SCAN+rVV10 single point of a slab in our DFT code, 3 runs (78 to 156 atoms): 31 to 205 s each on 16 vCPUs (Intel Xeon).", "HSE06 band edges of Ba₃P₂O₈, at listed points and over the zone, in our DFT code (13 atoms): 19 s on 16 vCPUs (AMD EPYC).", "HSE06 band edges of FeSe₂, at listed points and over the zone, in our DFT code (6 atoms): 11 s on 16 vCPUs (AMD EPYC)."]}